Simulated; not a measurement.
{"reaction": "Pt(MeCp)(CH3)3 + O → Pt(cyclo[C(CH2)CHCHCHCH])(CH3)3 + OH", "what": "Abstraction in the gas: O takes H from C.", "abbreviations": {"MeCp": "methylcyclopentadienyl, C6H7"}, "about": "One reaction of two uncharged molecules in the gas. The first is a precursor for atomic layer or chemical vapour deposition, a fragment of one or the product of its earlier exchanges, and the other a co-reactant, etchant, by-product or radical that it may meet. Such reactions run where doses overlap, and are only analogues of those on a surface. The reaction was listed by rule, so the same pair may react faster in another way, and its molecules may never have been made. Each is taken as a monomer, though some, such as BH3 and many of Al's, dimerise. Formulas show which atoms are joined, and no multiple bonds.", "method": {"program": "PySCF 2.15.1, in Gaussian basis sets with density fitting. Elements beyond Kr have scalar-relativistic core potentials, and lighter ones no relativity.", "search": "The learned potential OrbMol-v2 searched each molecule's shapes, conformers and spins. It sought the path from random guesses with the bonds half made, and by drawing the free molecules together, and followed each saddle down on both sides. Isomers of one complex are taken to interconvert freely.", "structures": "The lowest few forms of each molecule and the lowest path's saddles were relaxed in ωB97X-D3(BJ), in def2-TZVP with def2-SVP on C and H. So were that path's intermediates, and the reactants' complex and the deepest one where the potential binds them by over 34 kJ/mol, in one whole spin. That functional also gave the harmonic vibrations (by finite differences), the dipoles, the Mayer bond orders and the Hirshfeld charges, whose free atoms are spherical, spin-restricted Hartree–Fock ones.", "energies": "Single points on those structures in def2-TZVPD, with no counterpoise correction. ωB97M-V is the main method, and each molecule has the spin that is lowest in it. Open shells are unrestricted, and so is a singlet saddle, pair's complex or molecule with a partly filled d shell, where ωB97X-D3(BJ) finds that lower. Those states were tested for stability only in that functional, from which the others start. The d⁰ molecules of Cr, Ru and Os were tested too, unless a doubt says otherwise, but are taken as open shells only where all four functionals prefer that by 8 kJ/mol or more, since exact exchange favours it. Other singlet molecules are restricted and untested. r²SCAN has no exact exchange, and usually puts barriers too low. Spin–orbit coupling is left out, but for the levels of free O, OH and halogen atoms, which are from separate first-order PBE0 runs in our DFT code.", "thermal_terms": "Ideal gases at 1 bar, of rigid rotors with unscaled harmonic vibrations, each in one conformer. The entropy of modes under about 100 cm⁻¹ is damped by Grimme's formula. All the methods share these terms.", "rates": "Transition-state theory from the free reactants over each saddle, with Eckart's tunnelling. That is in series with their meeting, as hard spheres 5 Å across, and with the products' parting, by detailed balance with such a meeting (or for a single product, with its falling apart at kT/h). They're forward rates, in the limit of high pressure, with any complex in a steady state. An error of 10 kJ/mol changes one eightfold at 300 °C. The shared entropies' error can be tenfold too, and isn't in the spread."}, "known_errors": ["Against measurements on small molecules, ωB97M-V missed three of our five marks. Its reaction enthalpies are off by 7 kJ/mol on average (8%) in 27 cases with no transition metal, which passed, and by 20 (24%) in 14 with one, which missed. Its 16 rates of abstraction are off threefold on average, which passed. Its 12 other rates are off twentyfold, and their changes between like cases by 106%, which missed. The worst are its only two of transition metals: Ti(NMe2)4 with NH3 is ten million times too slow, for no known reason, and Fe(CO)4 with H2, which changes spin, 20,000 times too fast. Its 20 activation energies are off by 7 kJ/mol (42%), which missed. In that order CCSD(T), which lacks that Ti case, is off by 6%, 16%, elevenfold, eightfold and 21%. Four more cases have no calculated rate. Nearly all the rates are of silanes and germanes, and none is of Mo, W, Ru, Rh or Ir, nor of an exchange between centres, a silylation, an addition to an oxo or a transfer of O.", "In 47 random cases with a rate, most of them small, a separate search from other random starts gave one over ten times higher in 1 (2%), by 300,000 times, and over ten times lower in 2.", "DFT refines only the potential's lowest saddle for a stage, unless that fails. "], "molecules": {"Pt(MeCp)(CH3)3": {"spin": "singlet", "reacting_bonds": ["C–H 1.10 Å, order 0.95"], "charges_e": ["Pt +0.49", "C -0.11"], "dipole_D": 1.75, "symmetry_number": 1}, "O": {"spin": "triplet", "dipole_D": 0.0, "symmetry_number": 1}, "Pt(cyclo[C(CH2)CHCHCHCH])(CH3)3": {"spin": "doublet", "charges_e": ["Pt +0.49"], "dipole_D": 1.18, "symmetry_number": 1}, "OH": {"spin": "doublet", "reacting_bonds": ["O–H 0.98 Å, order 0.99"], "charges_e": ["O -0.17"], "dipole_D": 1.75, "symmetry_number": 1}}, "reaction_enthalpy_at_298_K_kJ_mol": {"ωB97M-V": -42.7, "PW6B95-D3(BJ)": -48.9, "PBE0-D3(BJ)": -52.8, "r²SCAN-D4": -74.1, "range": "31.4 kJ/mol, 57% of their mean size", "signs": "agree"}, "of_which_zero_point_kJ_mol": -13.4, "reaction_entropy_at_298_K_J_mol_K": 24.3, "ωB97M-V_reaction_free_energy_at_1_bar_kJ_mol": {"100 °C": -52.3, "200 °C": -55.6, "300 °C": -59.2, "400 °C": -62.9}, "paths": [{"whole_spin": "triplet", "tries": 176, "path": "The lowest found. A lower one may exist.", "stages": [{"saddle_between": "the reactants' complex and the products' complex, by descents on the potential, whose saddle is like this one", "imaginary_mode_cm-1": "1032i", "enthalpy_over_the_free_reactants_at_298_K_kJ_mol": {"ωB97M-V": 11.0, "PBE0-D3(BJ)": -13.3, "r²SCAN-D4": -40.5, "range": "51.5 kJ/mol, 238% of their mean size", "signs": "differ"}, "of_which_zero_point_kJ_mol": -13.1, "entropy_at_298_K_J_mol_K": -125.0, "parting": ["C–H 1.22 Å, order 0.69"], "forming": ["O–H 1.34 Å, order 0.36"], "charge_on_the_first_reactants_atoms_e": 0.13, "spin_on_them": 0.48, "structure_Å": "Pt 0.00 0.00 0.00; C 0.86 -0.90 -1.63; H 1.13 -1.93 -1.36; H 0.14 -0.91 -2.46; H 1.77 -0.37 -1.96; C 1.91 0.34 0.63; H 2.37 -0.62 0.92; H 1.88 1.01 1.51; H 2.53 0.81 -0.14; C 0.16 1.73 -1.08; H -0.05 2.58 -0.41; H -0.58 1.71 -1.89; H 1.16 1.86 -1.51; C -1.46 1.58 2.65; H -1.25 1.36 3.70; H -2.34 2.22 2.54; H -0.54 2.32 2.34; C -1.49 0.38 1.78; C -0.81 -0.86 2.01; H -0.14 -1.07 2.85; C -1.15 -1.77 0.98; H -0.81 -2.80 0.90; C -2.05 -1.10 0.08; H -2.52 -1.53 -0.80; C -2.25 0.22 0.57; H -2.88 0.98 0.12; O 0.45 3.17 2.06"}], "lowest_complexes_found": [{"what": "the reactants' complex", "enthalpy_over_the_free_reactants_at_298_K_kJ_mol": {"ωB97M-V": -45.3, "PW6B95-D3(BJ)": -49.1, "PBE0-D3(BJ)": -55.8, "r²SCAN-D4": -101.1, "range": "55.8 kJ/mol, 89% of their mean size", "signs": "agree"}, "entropy_at_298_K_J_mol_K": -116.4, "parting": ["C–H 1.10 Å, order 0.94"], "forming": ["O–H 2.44 Å, order 0.00"], "other_bonds_between_the_two": ["Pt–O 1.98 Å, order 0.74"], "charge_on_the_first_reactants_atoms_e": 0.35, "spin_on_them": 1.06}, {"what": "the products' complex", "enthalpy_over_the_free_reactants_at_298_K_kJ_mol": {"ωB97M-V": -57.0, "PW6B95-D3(BJ)": -64.7, "PBE0-D3(BJ)": -67.3, "r²SCAN-D4": -92.2, "range": "35.2 kJ/mol, 50% of their mean size", "signs": "agree"}, "entropy_at_298_K_J_mol_K": -101.9, "parting": ["C–H 3.29 Å, order 0.00"], "forming": ["O–H 0.98 Å, order 0.95"], "charge_on_the_first_reactants_atoms_e": 0.18, "spin_on_them": 1.05}]}], "rates": {"°C": [100, 200, 300, 400], "log10_rate_constant_cm3_per_molecule_and_s": {"ωB97M-V": [-14.2, -13.9, -13.6, -13.3], "PBE0-D3(BJ)": [-11.1, -11.4, -11.5, -11.6], "r²SCAN-D4": [-9.3, -9.3, -9.4, -9.6], "range": [4.9, 4.6, 4.2, 3.7]}, "ωB97M-V_log10_chance_per_collision": [-5.0, -4.7, -4.4, -4.2], "ωB97M-V_limited_at_300_°C_by": "a saddle", "ωB97M-V_tunnelling_factor_at_the_highest_saddle": [1.9, 1.5, 1.3, 1.2]}, "doubts": ["Some of these results are doubtful; see the notes after them."], "notes_on_the_results": {"doubts": ["The triplet saddle didn't converge in PW6B95-D3(BJ)."]}, "run_times": ["search over shapes, conformers and spins, with the learned potential OrbMol-v2, 2 runs (25 to 26 atoms): 103 to 144 s each on 16 vCPUs (AMD EPYC, Intel Xeon).", "ωB97X-D3(BJ) relaxations and vibrations, and single points in four functionals, in PySCF, 2 runs (25 to 26 atoms): 2,424 to 5,973 s each on 8 vCPUs (AMD EPYC, Intel Xeon).", "ωB97X-D3(BJ) relaxations and vibrations, and single points in four functionals, in PySCF, 2 runs (1 to 2 atoms): 5 to 7 s each on 4 vCPUs (AMD EPYC).", "search over shapes, conformers and spins, with the learned potential OrbMol-v2 (2 atoms): 9 s on 4 vCPUs (Intel Xeon).", "search for a reaction's path, with the learned potential OrbMol-v2, 2 runs (27 atoms): 1,098 to 2,286 s each on 16 vCPUs (AMD EPYC).", "ωB97X-D3(BJ) saddle search and vibrations, and single points in four functionals, in PySCF (27 atoms): 22,309 s on 8 vCPUs (AMD EPYC).", "ωB97X-D3(BJ) relaxation of a complex, its vibrations, and single points in four functionals, in PySCF, 2 runs (27 atoms): 9,260 to 10,436 s each on 8 vCPUs (Intel Xeon)."]}